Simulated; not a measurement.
{"property": "ideal shear strength", "host": "RuGa", "host_structure": "B2", "load": "shear on (1 1 0) along [1 -1 1]", "series": ["Ideal strengths of B2 RuGa", "The ideal strength of B2 crystals in shear on (1 1 0) along [1 -1 1]"], "definition": "The crystal's (1 1 0) planes, whose normal is z, are sheared evenly towards [1 -1 1], which is x, with its atoms and the other five stresses relaxed. The ideal strength is the first peak of the true stress against the engineering strain, along a path that keeps the cell's periodicity and the symmetry that the load leaves. It is an upper bound for a crystal with no defects, and real ones usually fail far below it.", "method": "r²SCAN, PBEsol and RPBE each relaxed the crystal and followed its own path, in VASP 6.6.1 (a patched build), in a cell of 2 atoms with 5,488 k-points and Methfessel–Paxton smearing of 0.2 eV. All values are from plane waves to 600 eV and the PAW datasets Ru_sv_GW and Ga_h. Stresses were corrected for the basis's Pulay stress. An optimiser of ours relaxed whatever the load's symmetry leaves free, until what was left should change the stress by about 1% or 0.02 GPa, though a point, even the peak, can be some 6% high where the crystal is about to give way. The highest point was then nudged, within that symmetry, and relaxed again more tightly. A fall of under 2% or 0.12 GPa isn't counted as a peak. The peak is the highest calculated point, so its strain can be off by half a step, and its stress can be about 2% low. The runs had no spin, and at the highest stress a start from parallel moments found no lower state. r²SCAN's path was tested near its highest stress, and further back if it was unstable there. The test took the phonons by finite displacements (Phonopy), at the 8 wavevectors of a supercell of 16 atoms with 280 k-points, and long waves in every direction from the elastic constants under that stress. It misses instabilities at other wavevectors, and any that has healed by that strain. Wavevectors are in the conventional cell's reciprocal vectors. There is no spin–orbit coupling, zero-point motion or temperature.", "known_errors": "On the cases calculated so far, the main method missed its check against published measurements, most of them taken from abstracts or at second hand: a crystal's lowest limit in shear differed from the stress at an indenter's first pop-in by 38% (1.9 GPa) at the median of 22 crystals, and was the higher in 12, and the order was right in 83% of the pairs whose measurements differ by over 30%. In a sample of cases, a finer k-mesh with less smearing moved most peaks by under 1%, but several metals' by up to 7%. Where a curve pauses, the mesh can also decide whether that pause counts as the first peak, and so change the value severalfold. Single points in a second code, our DFT code, on the same structures gave most peak stresses within 2%, and all over 1 GPa within 6%. A metal's first slope is less certain than its peak. ", "peak_stress_GPa": {"r2SCAN": 13.6, "PBEsol": 13.0, "RPBE": 10.7}, "agreement": "The methods span 2.9 GPa, or 23% of their mean size.", "strain_at_the_peak_percent": {"r2SCAN": 21.0, "PBEsol": 21.0, "RPBE": 21.0}, "how_the_path_ends": {"r2SCAN, PBEsol and RPBE": "The stress passes through a smooth peak."}, "earlier_instability": "In r²SCAN the path becomes unstable at about 12.4% strain and 10.2 GPa, which is 75% of its highest stress, by a soft phonon at q = (0, 0.5, 0). Beyond that the crystal would leave this path. It may fail there, or turn into a less symmetric form that carries more, which wasn't followed.", "peak_stress_over_modulus_under_this_load_r2SCAN": 0.157, "unstrained_crystal": {"space_group": "Pm-3m (221)", "conventional_cell_to_which_the_indices_refer": {"r2SCAN": {"a_ang": 2.999}, "PBEsol": {"a_ang": 2.991}, "RPBE": {"a_ang": 3.048}}, "modulus_under_this_load_from_the_elastic_constants_r2SCAN_GPa": 86, "the_same_from_a_parabola_through_the_path's_first_three_points_r2SCAN_GPa": 85, "structure_r2SCAN": {"cell_ang": [[1.731, 1.224, 2.12], [-1.731, -1.224, 2.12], [1.731, -2.449, 0.0]], "atoms_ang": ["Ru 0.000 0.000 0.000", "Ga 0.866 -1.224 2.120"]}}, "path_r2SCAN": {"columns": ["strain_percent", "stress_GPa", "energy_meV_per_atom", "volume_change_percent", "strain_along_z_percent", "the_Ru–Ru_bond_that_stretches_most_ang"], "rows": ["0.0 | 0.0 | 0.0 | 0.0 | 0.0 | 2.999", "1.4 | 1.2 | 0.7 | 0.0 | 0.0 | 3.019", "3.5 | 3.01 | 4.5 | 0.1 | 0.1 | 3.05", "7.0 | 6.08 | 17.8 | 0.2 | 0.3 | 3.103", "10.5 | 8.96 | 39.9 | 0.5 | 0.7 | 3.158", "14.0 | 11.3 | 69.9 | 0.9 | 1.4 | 3.216", "17.5 | 13.0 | 105.9 | 1.4 | 2.3 | 3.273", "21.0 | 13.6 | 145.6 | 2.1 | 3.5 | 3.322", "22.8 | 13.4 | 165.9 | 2.6 | 4.3 | 3.343", "24.5 | 13.0 | 185.5 | 3.1 | 5.2 | 3.363"]}, "tests_of_stability_r2SCAN": {"columns": ["strain_percent", "lowest_phonon", "stiffness_of_the_softest_long_wave_GPa"], "rows": ["7.0 | 1.92 THz at q = (0.5, 0.5, 0) | 70.6", "10.5 | 1.50 THz at q = (0, 0.5, 0) | 63.3", "14.0 | 1.36i THz at q = (0, 0.5, 0) | 50.5", "21.0 | 3.66i THz at q = (0.5, 0.5, 0) | -0.4"]}, "path_PBEsol_strain_percent_and_stress_GPa": "0.0 0.0; 1.4 1.21; 3.5 3.02; 7.0 5.93; 10.5 8.59; 14.0 10.8; 17.5 12.4; 21.0 13.0; 24.5 12.8; 28.0 11.9", "path_RPBE_strain_percent_and_stress_GPa": "0.0 0.0; 1.4 1.05; 3.5 2.6; 7.0 5.1; 10.5 7.38; 14.0 9.26; 17.5 10.5; 21.0 10.7; 24.5 10.6; 28.0 10.1", "at_the_highest_stress_r2SCAN": {"space_group": "P-1 (2)", "stresses_xx_yy_zz_yz_xz_xy_GPa_tension_positive": [0.0, 0.0, 0.0, 0.0, 13.6, 0.0], "bonds_in_the_cell_with_their_lengths_unstrained_and_here_ang": ["1 Ru–Ru: 3.00 to 3.32", "1 Ga–Ga: 3.00 to 3.32", "2 Ru–Ga: 2.60 to 2.82", "2 Ru–Ga: 2.60 to 2.60", "1 Ru–Ru: 3.00 to 2.97", "1 Ga–Ga: 3.00 to 2.97", "2 Ru–Ga: 2.60 to 2.57", "2 Ru–Ga: 2.60 to 2.54", "1 Ru–Ru: 3.00 to 2.82", "1 Ga–Ga: 3.00 to 2.82"], "structure": {"cell_ang": [[2.173, 1.225, 2.194], [-1.282, -1.218, 2.194], [1.683, -2.442, 0.0]], "atoms_ang": ["Ru 0.000 0.000 0.000", "Ga 1.287 -1.218 2.194"]}}, "run_times": ["r²SCAN relaxation of the crystal, in VASP (2 atoms): 328 s on 16 vCPUs (AMD EPYC).", "r²SCAN relaxations along the path, in VASP, 4 runs (2 atoms): 839 to 1,438 s each on 16 vCPUs (AMD EPYC).", "r²SCAN single point at the peak, and a trial of moments, in VASP (2 atoms): 1,440 s on 16 vCPUs (AMD EPYC).", "r²SCAN phonons and stiffness of the unstrained crystal, in VASP (32 atoms): 2,862 s on 32 vCPUs (AMD EPYC).", "r²SCAN phonons and stiffness of the strained crystal, in VASP, 4 runs (16 atoms): 7,304 to 13,151 s each on 32 vCPUs (AMD EPYC).", "PBEsol relaxation of the crystal, in VASP (2 atoms): 34 s on 16 vCPUs (AMD EPYC).", "PBEsol relaxations along the path, in VASP, 2 runs (2 atoms): 576 to 1,294 s each on 16 vCPUs (AMD EPYC).", "RPBE relaxation of the crystal, in VASP (2 atoms): 28 s on 16 vCPUs (AMD EPYC).", "RPBE relaxations along the path, in VASP, 2 runs (2 atoms): 927 to 1,255 s each on 16 vCPUs (AMD EPYC)."]}